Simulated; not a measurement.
{"title": "Ordered monolayers of R–C≡CH (R = 1H,1H,2H,2H-perfluorodecyl) on Si(111), with one H on each top Si atom", "method": "Plane-wave PAW DFT in VASP 6.6.1, at 0 K with no vibrations. rev-vdW-DF2 relaxed the structures, and r²SCAN+rVV10, optB88-vdW and BEEF-vdW are single points on those. The three vdW-DFs use VASP's recommended PAW datasets at 500 eV, and r²SCAN+rVV10 harder ones at 600 eV. The single points have real-space projectors, a dipole correction and on a metal a finer mesh of k-points than the relaxations. Smearing is Gaussian, of 0.15 eV on a metal and otherwise 0.03, and energies are extrapolated to none. At each density, rigid molecules with extended chains were packed from random starts, the learned potential PET-MAD-S with D3 relaxed and varied the best of those, and DFT relaxed the lowest few. The free molecule is the lowest of up to four conformers, with its chain extended.", "known_errors": "This kind of calculation missed our marks against measured monolayers, each of which was compared at its measured density, or else at the one with the lowest energy per molecule. For 33 layers the change of work function was off by 0.5 to 0.6 eV (69 to 87%, by the functional), mostly too negative, which is about as poor as guessing one value. Only 8 of those were measured from a clean face, and there rev-vdW-DF2 was off by 0.4 eV (56%). The tilts of 22 were off by 23° (109%), mostly too large. The thicknesses of 13 were off by 18%, and the densities of 18 by 19%, both mostly too small. The energies are unchecked. A second, harder search of 55 random layers found a packing over 0.1 eV lower for 3 of them, by up to 0.3 eV (16%). It moved their changes of work function, which depend strongly on the packing, by about 0.14 eV (12%) on average, and by up to 1.6 eV. Finer k-points moved 16 layers' energies by at most 0.02 eV (0.3% on average). The layer is a perfect crystal with at most three molecules in its cell, on a flat face. So small a cell can space the heads unevenly, which overstates a layer's crowding. A real layer has disordered chains, domains and pinholes, and may rebuild the face, as thiolates do on Cu, Ag and Au by binding adatoms. The search started from the stated form of the head, with acidic protons free to move, so another form may be lower. No barrier to forming the layer, or to its falling apart, was calculated. The energies leave out the entropy that a gas loses on binding, and any solvent, so they don't by themselves say which density forms. ", "face": {"name": "Si(111), with one H on each top Si atom", "made": "The slab was cut from the bulk crystal, with 3 bilayers and an H-capped back. The lowest bilayer and its H are held. It keeps the lattice constants of r²SCAN+rVV10, and was relaxed again in each layer's own cell."}, "molecule": {"formula": "C₁₂H₅F₁₇", "smiles": "C#CCCC(F)(F)C(F)(F)C(F)(F)C(F)(F)C(F)(F)C(F)(F)C(F)(F)C(F)(F)F", "R": "1H,1H,2H,2H-perfluorodecyl"}, "equation": "Si–H* + R–C≡CH → Si–CH=CHR*", "notation": "* marks what is on the face, and a negative energy is downhill from the clean face and the gas. A tilt is from the face's normal, and the thickness runs from the clean face's highest atom to each molecule's highest, both other than H, and is averaged over the cell's molecules. The change of work function is that of the vacuum level over the face, against that under the slab. It leaves out band bending.", "layers": [{"molecules_per_nm²": 3.13, "area_per_molecule_Å²": 32.0, "molecules_in_the_cell": 2, "k_points": "2×3", "energy_of_the_equation_per_molecule_eV": {"rev-vdW-DF2": -2.73, "r²SCAN+rVV10": -2.96, "optB88-vdW": -3.23, "BEEF-vdW": -2.82}, "energy_per_area_in_rev-vdW-DF2_eV_per_nm²": -8.5, "change_of_work_function_eV": {"rev-vdW-DF2": 0.94, "r²SCAN+rVV10": 0.94, "optB88-vdW": 0.96, "BEEF-vdW": 0.97}, "tilt_of_each_tail_degrees": [41, 41], "thickness_Å": 14.0, "gauche_bonds_within_the_cell's_tails": 0, "each_molecule's_bonds_to_the_face_Å": ["C–Si 1.87", "C–Si 1.87"], "packings_relaxed_with_the_potential": 80, "DFT's_other_packings_above_it_eV_per_molecule": [0.01, 0.08]}, {"molecules_per_nm²": 2.61, "area_per_molecule_Å²": 38.4, "molecules_in_the_cell": 1, "k_points": "3×3", "energy_of_the_equation_per_molecule_eV": {"rev-vdW-DF2": -2.62, "r²SCAN+rVV10": -2.76, "optB88-vdW": -3.04, "BEEF-vdW": -2.7}, "energy_per_area_in_rev-vdW-DF2_eV_per_nm²": -6.8, "change_of_work_function_eV": {"rev-vdW-DF2": 0.64, "r²SCAN+rVV10": 0.64, "optB88-vdW": 0.65, "BEEF-vdW": 0.66}, "tilt_of_each_tail_degrees": [48], "thickness_Å": 12.7, "gauche_bonds_within_the_cell's_tails": 0, "each_molecule's_bonds_to_the_face_Å": ["C–Si 1.87"], "packings_relaxed_with_the_potential": 52, "DFT's_other_packings_above_it_eV_per_molecule": [0.04, 0.05]}, {"molecules_per_nm²": 2.23, "area_per_molecule_Å²": 44.8, "molecules_in_the_cell": 2, "k_points": "1×3", "energy_of_the_equation_per_molecule_eV": {"rev-vdW-DF2": -2.64, "r²SCAN+rVV10": -2.82, "optB88-vdW": -3.04, "BEEF-vdW": -2.62}, "energy_per_area_in_rev-vdW-DF2_eV_per_nm²": -5.9, "change_of_work_function_eV": {"rev-vdW-DF2": -0.23, "r²SCAN+rVV10": -0.24, "optB88-vdW": -0.23, "BEEF-vdW": -0.22}, "tilt_of_each_tail_degrees": [50, 57], "thickness_Å": 11.8, "gauche_bonds_within_the_cell's_tails": 1, "each_molecule's_bonds_to_the_face_Å": ["C–Si 1.88", "C–Si 1.87"], "packings_relaxed_with_the_potential": 80, "DFT's_other_packings_above_it_eV_per_molecule": [0.02, 0.2]}], "between_the_densities": {"molecules_per_nm²_with_the_lowest_energy_per_molecule": {"rev-vdW-DF2": 3.13, "r²SCAN+rVV10": 3.13, "optB88-vdW": 3.13, "BEEF-vdW": 3.13}, "one_density_is_within_0.05_eV_of_the_lowest_in_every_method": true, "energy_of_each_added_molecule_eV": {"from 2.23 to 2.61 per nm²": {"rev-vdW-DF2": -2.5, "r²SCAN+rVV10": -2.4, "optB88-vdW": -3.1, "BEEF-vdW": -3.2}, "from 2.61 to 3.13 per nm²": {"rev-vdW-DF2": -3.3, "r²SCAN+rVV10": -4.0, "optB88-vdW": -4.2, "BEEF-vdW": -3.4}}, "note": "An added molecule's energy is a small difference between two layers, which magnifies their errors several times."}, "structure_of_one_layer": {"molecules_per_nm²": 2.61, "cell_Å": [[-5.766, 3.329, 0.0], [-5.766, -3.329, 0.0], [0.0, 0.0, 48.0]], "atoms_Å": ["Si -5.77 1.11 2.50 held", "H -5.77 1.11 1.00 held", "Si -7.69 0.00 3.28 held", "Si -3.85 -0.00 5.64", "Si -5.77 -1.11 6.45", "Si -1.91 -1.13 8.76", "Si -3.82 -2.23 9.56", "H -9.58 1.09 11.07", "Si -1.92 1.11 2.50 held", "H -1.92 1.11 1.00 held", "Si -3.84 0.00 3.28 held", "Si 0.00 0.00 5.64", "Si -7.69 2.22 6.41", "Si -3.84 2.21 8.78", "Si -5.75 1.10 9.58", "Si -3.84 -2.22 2.50 held", "H -3.84 -2.22 1.00 held", "Si 0.00 0.00 3.28 held", "Si -7.69 -0.00 5.64", "Si -3.84 2.22 6.43", "Si -5.76 -1.12 8.82", "Si -1.93 1.08 9.55", "H -7.73 -2.29 11.06", "C -5.88 1.26 11.44", "C -6.10 0.26 12.32", "C -6.43 0.49 13.76", "C -7.90 0.09 14.04", "C -8.39 0.76 15.31", "F -8.42 2.14 15.11", "F -7.51 0.53 16.34", "C -9.81 0.32 15.76", "F -10.68 0.56 14.72", "F -9.78 -1.03 15.99", "C -10.37 1.05 17.04", "F -9.45 0.93 18.04", "F -10.52 2.38 16.73", "C -11.76 0.53 17.57", "F -12.68 0.74 16.58", "F -11.66 -0.81 17.81", "C -12.25 1.22 18.89", "F -11.32 0.98 19.87", "F -12.32 2.57 18.67", "C -13.64 0.73 19.41", "F -14.57 0.88 18.42", "F -13.54 -0.60 19.73", "C -14.17 1.49 20.68", "F -13.24 1.41 21.68", "F -14.37 2.80 20.36", "C -15.52 0.95 21.25", "F -16.50 1.00 20.32", "F -15.88 1.73 22.30", "F -15.39 -0.32 21.69", "H -5.90 2.29 11.84", "H -6.10 -0.78 11.97", "H -6.28 1.55 14.01", "H -5.76 -0.10 14.42", "H -8.55 0.41 13.22", "H -8.00 -1.00 14.15"]}, "run_times": ["rev-vdW-DF2 relaxation of a molecule in VASP, with the learned potential PET-MAD-S choosing the steps (34 atoms): 715 s on 32 vCPUs (AMD EPYC).", "single points of a molecule in VASP, in rev-vdW-DF2, optB88-vdW, BEEF-vdW (34 atoms): 3,075 s on 32 vCPUs (AMD EPYC).", "single points of a molecule in VASP, in r²SCAN+rVV10 (34 atoms): 609 s on 32 vCPUs (AMD EPYC).", "single points of a molecule in VASP, in rev-vdW-DF2, optB88-vdW (34 atoms): 1,267 s on 32 vCPUs (AMD EPYC).", "search over packings with the learned potential PET-MAD-S and D3, 2 runs (108 to 124 atoms): 1,070 to 1,271 s each on 32 vCPUs (AMD EPYC).", "rev-vdW-DF2 relaxation in VASP, with the learned potential PET-MAD-S choosing the steps, 12 runs (56 to 124 atoms): 294 to 1,730 s each on 32 vCPUs (AMD EPYC, Intel Xeon).", "rev-vdW-DF2 relaxation in VASP, with the learned potential PET-MAD-S choosing the steps, 4 runs (24 to 40 atoms): 253 to 478 s each on 16 vCPUs (AMD EPYC).", "single points in VASP, in rev-vdW-DF2, optB88-vdW, BEEF-vdW, 4 runs (56 to 124 atoms): 508 to 1,311 s each on 32 vCPUs (AMD EPYC, Intel Xeon).", "single points in VASP, in r²SCAN+rVV10, 6 runs (24 to 124 atoms): 249 to 1,447 s each on 32 vCPUs (AMD EPYC, Intel Xeon).", "single points in VASP, in rev-vdW-DF2, with spin, 3 runs (58 to 124 atoms): 234 to 703 s each on 32 vCPUs (AMD EPYC, Intel Xeon).", "single points in VASP, in rev-vdW-DF2, optB88-vdW, BEEF-vdW, 2 runs (24 to 40 atoms): 359 to 429 s each on 16 vCPUs (Intel Xeon).", "search over packings with the learned potential PET-MAD-S and D3 (58 atoms): 250 s on 16 vCPUs (Intel Xeon)."]}